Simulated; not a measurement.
{"property": "wetting of a surface by a metal: the energies of its first pseudomorphic layers", "metal": "V", "substrate": "Rh(110)", "series": ["Whole layers on Rh(110), by the metal", "Whole layers of V, by the substrate"], "slab": "The slab was cut from the bulk crystal, and its lowest 3 atoms are held. Its cell has 11 atoms.", "method": "Plane-wave PAW DFT, with a dipole correction, a 18×13 k-mesh shifted off Γ and 0.15 eV of Gaussian smearing, from which the energies are extrapolated to none. r²SCAN+rVV10 (cutoff 450 eV) chose the structures. PBEsol (420 eV), rev-vdW-DF2 (420 eV) and RPBE (420 eV) relaxed those again wherever they give a value, with no wider search. Each of these has its own lattice constant. In the DFT code each final energy had a search for lower electronic states with collinear spins, which doesn't try every magnetic order. There is no spin–orbit, zero-point or thermal term, and no vibrations were calculated. The free atom is in each method's lowest state, which needn't be the real atom's.", "search": "Each layer has one atom in the face's smallest cell. It was relaxed from each deep hollow of the best stack so far. The stacks of two and three were also built whole on the clean slab, with each layer in either of its two deepest places, and relaxed. Each method then relaxed the best again from a shifted start with no symmetry, while the other places may be saddles. The buried layer began as the first, with its atom and the substrate's top one swapped. The face's smallest cell allows nothing with a longer period, such as a slightly denser or looser layer, a dislocation, a ripple, or an alloy or antiferromagnetic order within a layer, any of which could lie lower. The clean face is unreconstructed too, which favours wetting where the real one reconstructs.", "definitions": "A layer's energy is the best stack's with it less the best without it, for each atom, over the unstrained bulk metal. If the first is negative, a whole layer is lower than large islands on this bare surface, so the metal wets it in equilibrium. If it's positive, this pseudomorphic layer alone doesn't wet.", "known_errors": "This method missed our own mark against measurements. In r²SCAN+rVV10 the first layer's sign gave the observed growth in 29 of 35 pairs, and wrongly said 'wets' in 1 and 'does not wet' in 5, while guessing that metals alone are wetted gets 29. Most of the latter misses are cobalt's. Real growth needn't be in equilibrium, and no nitride or carbide was among those pairs. On twelve of their own faces, metals' layers, which should be zero, were within 0.04 eV of it (about 1% of their cohesive energies). The smallest cell can hold a layer that isn't stable. ", "doubts": ["Some of these results are doubtful; see the notes after them."], "layers'_energies_over_the_bulk_metal_eV": {"layer 1": {"r²SCAN+rVV10": -0.88, "PBEsol": -0.7, "rev-vdW-DF2": -0.69, "RPBE": -0.63}, "layer 2": {"r²SCAN+rVV10": 0.4, "PBEsol": 0.42, "rev-vdW-DF2": 0.41, "RPBE": 0.43}, "layer 3": {"r²SCAN+rVV10": -0.22, "PBEsol": -0.25, "rev-vdW-DF2": -0.26, "RPBE": -0.2}}, "agreement_on_the_sign": {"layer 1": "all 4 methods agree", "layer 2": "all 4 methods agree", "layer 3": "all 4 methods agree"}, "first_layer's_change_of_the_surface_energy_J_per_m2": {"r²SCAN+rVV10": -1.39, "PBEsol": -1.12, "rev-vdW-DF2": -1.07, "RPBE": -0.96}, "first_layer's_binding_against_free_atoms_eV": {"r²SCAN+rVV10": 5.79, "PBEsol": 6.68, "rev-vdW-DF2": 6.25, "RPBE": 5.46}, "first_layer_buried_under_the_substrate's_top_layer_over_lying_on_it_eV": {"r²SCAN+rVV10": -0.3, "PBEsol": -0.42, "rev-vdW-DF2": -0.45, "RPBE": -0.47}, "free_atom's_unpaired_electrons": {"r²SCAN+rVV10": 5.0, "PBEsol": 5.0, "rev-vdW-DF2": 5.0, "RPBE": 5.0}, "bulk_metal_cohesive_energy_eV": {"r²SCAN+rVV10": 4.91, "PBEsol": 5.97, "rev-vdW-DF2": 5.56, "RPBE": 4.83}, "in_r²SCAN+rVV10": {"surface_cell_ang": [[2.679, 0.0], [0.0, 3.788]], "bulk_metal": "bcc, with a = 2.975 Å", "principal_strains_of_the_layers_percent": {"against fcc (110) at the same volume per atom": [1.1, 1.1]}, "clean_slab": {"work_function_eV": 4.58}, "with 1 layer": {"neighbours_beneath_from_the_first_layer_up": ["1 Rh at 2.45 Å and 4 Rh at 2.52 Å, and straight above Rh at a depth of 2.45 Å"], "bader_charges_from_the_first_layer_up_e": [0.91], "Hirshfeld_moments_from_the_first_layer_up_muB": [1.62], "top_layer's_d_band_centre_within_-10_to_8_eV_of_the_Fermi_level_eV": 0.27, "work_function_eV": 3.71, "atoms_ang": ["Rh 0.000 0.000 2.000", "Rh 1.339 1.894 3.339", "Rh 0.000 0.000 4.679", "Rh 1.339 1.894 6.031", "Rh 0.000 0.000 7.339", "Rh 1.339 1.894 8.678", "Rh 0.000 0.000 10.025", "Rh 1.339 1.894 11.355", "Rh 0.000 0.000 12.704", "Rh 1.339 1.894 14.078", "Rh 0.000 0.000 15.530", "V 1.339 1.894 16.524"]}, "with 2 layers": {"neighbours_beneath_from_the_first_layer_up": ["4 Rh at 2.60 Å and 1 Rh at 2.61 Å, and straight above Rh at a depth of 2.61 Å", "1 Rh at 2.56 Å and 4 V at 2.70 Å, and straight above Rh at a depth of 2.56 Å"], "bader_charges_from_the_first_layer_up_e": [0.59, 0.26], "Hirshfeld_moments_from_the_first_layer_up_muB": [1.13, -1.92], "top_layer's_d_band_centre_within_-10_to_8_eV_of_the_Fermi_level_eV": 0.77, "work_function_eV": 3.96, "atoms_ang": ["Rh 0.000 0.000 2.000", "Rh 1.339 1.894 3.339", "Rh 0.000 0.000 4.679", "Rh 1.340 1.894 6.031", "Rh 0.002 0.000 7.334", "Rh 1.342 1.894 8.686", "Rh 0.002 0.000 10.018", "Rh 1.342 1.894 11.341", "Rh 0.002 0.000 12.716", "Rh 1.342 1.894 14.062", "Rh 0.003 0.000 15.487", "V 1.341 1.894 16.669", "V 2.679 3.788 18.051"]}, "with 3 layers": {"neighbours_beneath_from_the_first_layer_up": ["2 Rh at 2.48 Å, 1 Rh at 2.59 Å and 2 Rh at 2.71 Å", "2 V at 2.45 Å and 1 Rh at 2.59 Å", "2 V at 2.44 Å, 1 V at 2.61 Å and 2 V at 2.76 Å"], "bader_charges_from_the_first_layer_up_e": [0.72, 0.19, -0.02], "Hirshfeld_moments_from_the_first_layer_up_muB": [-0.31, -0.71, 1.84], "top_layer's_d_band_centre_within_-10_to_8_eV_of_the_Fermi_level_eV": 0.8, "work_function_eV": 3.98, "atoms_ang": ["Rh 0.000 0.000 2.000", "Rh 1.339 1.894 3.339", "Rh 0.000 0.000 4.679", "Rh 1.338 1.894 6.032", "Rh -0.002 0.000 7.335", "Rh 1.338 1.894 8.685", "Rh 0.000 0.000 10.021", "Rh 1.337 1.894 11.344", "Rh -0.002 0.000 12.713", "Rh 1.341 1.894 14.061", "Rh 0.037 0.000 15.488", "V 1.154 1.894 16.644", "V 1.961 3.788 17.966", "V 2.991 5.682 19.111"]}, "with the buried layer": {"top_atoms_ang": ["Rh 0.000 0.000 12.735", "Rh 1.339 1.894 14.085", "V 0.000 0.000 15.337", "Rh 1.339 1.894 16.638"]}}, "notes_on_the_results": {"doubts": ["The program questioned the state or energy of the free atom in PBEsol (fractionally_occupied_shell) and the free atom in rev-vdW-DF2 (fractionally_occupied_shell).", "The clean slab is magnetic in r²SCAN+rVV10, which may be an artefact, and the energies there include whatever of that magnetism the metal quenches."]}, "run_times": ["r²SCAN+rVV10 relaxation of a bulk metal in the DFT code, 2 runs (1 atoms): 9 to 10 s each on 8 vCPUs (AMD EPYC).", "r²SCAN+rVV10 relaxation of a clean slab (11 atoms): 296 s on 16 vCPUs (AMD EPYC).", "r²SCAN+rVV10 relaxation of whole layers, with the search for lower states, in the DFT code, 16 runs (12 to 14 atoms): 343 to 1,376 s each on 8 vCPUs (AMD EPYC, AMD EPYC 9755).", "r²SCAN+rVV10 relaxation of whole layers from a shifted start, with no symmetry, in the DFT code, 4 runs (12 to 14 atoms): 183 to 379 s each on 8 vCPUs (AMD EPYC).", "PBEsol relaxation of a bulk metal in the DFT code, 2 runs (1 atoms): 8 to 11 s each on 8 vCPUs (AMD EPYC).", "PBEsol relaxation of a clean slab (11 atoms): 32 s on 16 vCPUs (AMD EPYC).", "PBEsol relaxation of whole layers, with the search for lower states, in the DFT code, 4 runs (12 to 14 atoms): 120 to 351 s each on 8 vCPUs (AMD EPYC).", "PBEsol relaxation of whole layers from a shifted start, with no symmetry, in the DFT code, 4 runs (12 to 14 atoms): 84 to 455 s each on 8 vCPUs (AMD EPYC).", "rev-vdW-DF2 relaxation of a bulk metal in the DFT code, 2 runs (1 atoms): 8 to 11 s each on 8 vCPUs (AMD EPYC).", "rev-vdW-DF2 relaxation of a clean slab (11 atoms): 38 s on 16 vCPUs (AMD EPYC).", "rev-vdW-DF2 relaxation of whole layers, with the search for lower states, in the DFT code, 4 runs (12 to 14 atoms): 133 to 344 s each on 8 vCPUs (AMD EPYC).", "rev-vdW-DF2 relaxation of whole layers from a shifted start, with no symmetry, in the DFT code, 4 runs (12 to 14 atoms): 98 to 266 s each on 8 vCPUs (AMD EPYC).", "RPBE relaxation of a bulk metal in the DFT code, 2 runs (1 atoms): 8 to 10 s each on 8 vCPUs (AMD EPYC).", "RPBE relaxation of a clean slab (11 atoms): 40 s on 16 vCPUs (AMD EPYC).", "RPBE relaxation of whole layers, with the search for lower states, in the DFT code, 4 runs (12 to 14 atoms): 172 to 290 s each on 8 vCPUs (AMD EPYC).", "RPBE relaxation of whole layers from a shifted start, with no symmetry, in the DFT code, 4 runs (12 to 14 atoms): 105 to 333 s each on 8 vCPUs (AMD EPYC, Intel Xeon).", "r²SCAN+rVV10 single point of a clean slab, with the search for lower states, in the DFT code (11 atoms): 188 s on 16 vCPUs (AMD EPYC).", "r²SCAN+rVV10 states of a free atom in the DFT code (1 atoms): 68 s on 8 vCPUs (AMD EPYC).", "PBEsol single point of a clean slab, with the search for lower states, in the DFT code (11 atoms): 56 s on 16 vCPUs (AMD EPYC).", "PBEsol states of a free atom in the DFT code (1 atoms): 22 s on 8 vCPUs (AMD EPYC).", "rev-vdW-DF2 single point of a clean slab, with the search for lower states, in the DFT code (11 atoms): 64 s on 16 vCPUs (AMD EPYC).", "rev-vdW-DF2 states of a free atom in the DFT code (1 atoms): 48 s on 8 vCPUs (AMD EPYC).", "RPBE single point of a clean slab, with the search for lower states, in the DFT code (11 atoms): 69 s on 16 vCPUs (AMD EPYC).", "RPBE states of a free atom in the DFT code (1 atoms): 31 s on 8 vCPUs (AMD EPYC)."]}